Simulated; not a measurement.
{"formula": "MgGa4O7", "space_group": "C2/c", "property": "orbital make-up of the electronic states", "method": {"name": "r²SCAN, with Löwdin's projections of the states", "program": "our DFT code", "known_error": "In our tests on 61 crystals, our DFT code and VASP agreed within 0.05 eV on a centre and 1 point on a share nine times in ten, but another choice of orbitals often changes a share by 10 to 60% of itself, and typically moves a centre by 0.1 eV, or by 0.3 for an early metal's d and 0.7 for a metal's p."}, "notes": ["Our DFT code projects the states on free atoms' orbitals, made orthogonal by Löwdin's method, and our own script averages over energy, so counts and shares are approximate.", "A shell's centre is the mean energy of the middle 80% of its filled states, over all its element's atoms, and its marks are the means around their 10% and 90% points. Its count includes its share of the bonds, so a formally empty shell has one too.", "What a shell has below the lowest energy that is counted, as in the 2s bands of N, O and F, is left out, so its count can be short.", "Energies are from the valence-band top, and states are counted down to −12 eV, or −17 for Ga 4s. A shell may have gaps between its marks, so its centre is a mean and needn't be a level. Weight in a distant band can pull a mark far out, and the centre too.", "The shares of the highest filled and the lowest empty state are means over any states that are degenerate with them. Those within 0.3 eV can differ, since a flatter band nearby can outweigh that state.", "The remaining notes are on the crystal's structure and ground state.", "The gap in r²SCAN is typically 20 to 30% too narrow, by our tests."], "caution": "Some of these results are doubtful; see the notes after them.", "values": {"filled_shells": {"Ga 4s": {"electrons_per_atom": 0.5, "centre_eV": -5.36, "lower_mark_eV": -6.8, "upper_mark_eV": -3.4}, "Ga 4p": {"electrons_per_atom": 0.7, "centre_eV": -3.13, "lower_mark_eV": -5.0, "upper_mark_eV": -1.4}, "O 2p": {"electrons_per_atom": 5.0, "centre_eV": -2.09, "lower_mark_eV": -5.0, "upper_mark_eV": -0.4}}, "shares_within_0.3_eV_of_the_valence_band_top_percent": {"O 2p": 97, "Ga 4p": 1, "the rest": 2}, "shares_within_0.3_eV_of_the_conduction_band_bottom_percent": {"Ga 4s": 45, "O 2p": 8, "Ga 4p": 3, "the rest": 44}, "shares_of_the_highest_filled_state_percent": {"O 2p": 97, "Ga 4p": 1, "the rest": 2}, "shares_of_the_lowest_empty_state_percent": {"Ga 4s": 48, "O 2p": 5, "the rest": 47}}, "structure": {"cell": {"a": 12.581, "b": 8.856, "c": 5.471, "beta": 104.97}, "sites": [["Mg", "4e", 0, 0.2194, 0.25], ["Ga", "8f", 0.1212, 0.4359, 0.7134], ["Ga", "8f", 0.1466, 0.0836, 0.832], ["O", "4e", 0, 0.4541, 0.25], ["O", "8f", 0.1014, 0.2414, 0.6141], ["O", "8f", 0.1053, 0.0849, 0.1302], ["O", "8f", 0.1994, 0.4363, 0.0553]], "relaxed_in": "r²SCAN", "starting_structure": "a guess, made by putting other elements into another crystal's structure, and relaxing or resizing it with learned potentials"}, "ground_state": {"method": "r²SCAN", "program": "our DFT code", "energy_above_hull_meV_per_atom": 42, "magnetic_order": "none"}, "notes_on_the_results": {"notes": ["The rest of the states lies in shells that aren't named, such as most elements' outer s, or in no orbital, as between the atoms. At the conduction-band bottom it is so large that the named shells are a poor description. Most metals' empty p shells aren't projected on, so their neighbours' counts and shares take in part of that weight."]}, "run_times": {"this_property": ["Our DFT code, r²SCAN single point with density of states (24 atoms, 80 k-points, 704-point k-mesh for the density of states): 49 s on 16 vCPUs (Intel Xeon)."]}}